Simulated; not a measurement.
{"reaction": "PtCl2(CO)2 + H2S → PtH(SH)Cl2(CO)2", "what": "Oxidative addition in the gas: the metal inserts into the S–H bond of H2S.", "about": "One reaction of two uncharged molecules in the gas. The first is a precursor for atomic layer or chemical vapour deposition, a fragment of one or the product of its earlier exchanges, and the other a co-reactant, etchant, by-product or radical that it may meet. Such reactions run where doses overlap, and are only analogues of those on a surface. The reaction was listed by rule, so the same pair may react faster in another way, and its molecules may never have been made. Each is taken as a monomer, though some, such as BH3 and many of Al's, dimerise. Formulas show which atoms are joined, and no multiple bonds.", "method": {"program": "PySCF 2.15.1, in Gaussian basis sets with density fitting. Elements beyond Kr have scalar-relativistic core potentials, and lighter ones no relativity.", "search": "The learned potential OrbMol-v2 searched each molecule's shapes, conformers and spins. It sought the path from random guesses with the bonds half made, and by drawing the free molecules together, and followed each saddle down on both sides. Isomers of one complex are taken to interconvert freely.", "structures": "The lowest few forms of each molecule and the lowest path's saddles were relaxed in ωB97X-D3(BJ), in def2-TZVP with def2-SVP on C and H. So were that path's intermediates, and the reactants' complex and the deepest one where the potential binds them by over 34 kJ/mol, in one whole spin. That functional also gave the harmonic vibrations (by finite differences), the dipoles, the Mayer bond orders and the Hirshfeld charges, whose free atoms are spherical, spin-restricted Hartree–Fock ones.", "energies": "Single points on those structures in def2-TZVPD, with no counterpoise correction. ωB97M-V is the main method, and each molecule has the spin that is lowest in it. Open shells are unrestricted, and so is a singlet saddle, pair's complex or molecule with a partly filled d shell, where ωB97X-D3(BJ) finds that lower. Those states were tested for stability only in that functional, from which the others start. The d⁰ molecules of Cr, Ru and Os were tested too, unless a doubt says otherwise, but are taken as open shells only where all four functionals prefer that by 8 kJ/mol or more, since exact exchange favours it. Other singlet molecules are restricted and untested. r²SCAN has no exact exchange, and usually puts barriers too low. Spin–orbit coupling is left out, but for the levels of free O, OH and halogen atoms, which are from separate first-order PBE0 runs in our DFT code.", "CCSD(T)": "On restricted Hartree–Fock orbitals with a frozen core, in def2-TZVPP, plus MP2's change on going to def2-QZVPP. It isn't extrapolated to a complete basis. Transition metals' outer s and p shells, and the d shells of Ga to Br and In to I, are correlated in these valence bases with no counterpoise correction, which overbinds their saddles and complexes (by up to 26 kJ/mol, or 39%, in a few tests in MP2).", "thermal_terms": "Ideal gases at 1 bar, of rigid rotors with unscaled harmonic vibrations, each in one conformer. The entropy of modes under about 100 cm⁻¹ is damped by Grimme's formula. All the methods share these terms.", "rates": "Transition-state theory from the free reactants over each saddle, with Eckart's tunnelling. That is in series with their meeting, as hard spheres 5 Å across, and with the products' parting, by detailed balance with such a meeting (or for a single product, with its falling apart at kT/h). They're forward rates, in the limit of high pressure, with any complex in a steady state. An error of 10 kJ/mol changes one eightfold at 300 °C. The shared entropies' error can be tenfold too, and isn't in the spread."}, "known_errors": ["Against measurements on small molecules, ωB97M-V missed three of our five marks. Its reaction enthalpies are off by 7 kJ/mol on average (8%) in 27 cases with no transition metal, which passed, and by 20 (24%) in 14 with one, which missed. Its 16 rates of abstraction are off threefold on average, which passed. Its 12 other rates are off twentyfold, and their changes between like cases by 106%, which missed. The worst are its only two of transition metals: Ti(NMe2)4 with NH3 is ten million times too slow, for no known reason, and Fe(CO)4 with H2, which changes spin, 20,000 times too fast. Its 20 activation energies are off by 7 kJ/mol (42%), which missed. In that order CCSD(T), which lacks that Ti case, is off by 6%, 16%, elevenfold, eightfold and 21%. Four more cases have no calculated rate. Nearly all the rates are of silanes and germanes, and none is of Mo, W, Ru, Rh or Ir, nor of an exchange between centres, a silylation, an addition to an oxo or a transfer of O.", "In 47 random cases with a rate, most of them small, a separate search from other random starts gave one over ten times higher in 1 (2%), by 300,000 times, and over ten times lower in 2.", "DFT refines only the potential's lowest saddle for a stage, unless that fails. "], "molecules": {"PtCl2(CO)2": {"spin": "singlet", "charges_e": ["Pt +0.33"], "dipole_D": 5.68, "symmetry_number": 2}, "H2S": {"spin": "singlet", "reacting_bonds": ["S–H 1.34 Å, order 0.99"], "charges_e": ["S -0.13"], "dipole_D": 1.16, "symmetry_number": 2}, "PtH(SH)Cl2(CO)2": {"spin": "singlet", "reacting_bonds": ["Pt–S 2.31 Å, order 0.91", "Pt–H 1.53 Å, order 0.83"], "charges_e": ["Pt +0.41"], "dipole_D": 3.52, "symmetry_number": 1}}, "the_parted_bond_in_the_product": "S–H 2.63 Å, order 0.06", "reaction_enthalpy_at_298_K_kJ_mol": {"ωB97M-V": 98.3, "PW6B95-D3(BJ)": 109.8, "PBE0-D3(BJ)": 106.3, "r²SCAN-D4": 105.8, "CCSD(T)": 95.4, "range": "14.4 kJ/mol, 14% of their mean size", "signs": "agree"}, "of_which_zero_point_kJ_mol": 7.1, "reaction_entropy_at_298_K_J_mol_K": -136.3, "ωB97M-V_reaction_free_energy_at_1_bar_kJ_mol": {"100 °C": 149.6, "200 °C": 163.6, "300 °C": 177.5, "400 °C": 191.2}, "paths": [{"whole_spin": "singlet", "tries": 192, "path": "The lowest found. A lower one may exist.", "stages": [{"saddle_between": "the reactants' complex and the product, by descents in DFT", "imaginary_mode_cm-1": "823i", "enthalpy_over_the_free_reactants_at_298_K_kJ_mol": {"ωB97M-V": 158.6, "PW6B95-D3(BJ)": 158.4, "PBE0-D3(BJ)": 147.8, "r²SCAN-D4": 140.8, "CCSD(T)": 151.3, "range": "17.8 kJ/mol, 12% of their mean size", "signs": "agree"}, "of_which_zero_point_kJ_mol": 0.2, "entropy_at_298_K_J_mol_K": -142.0, "parting": ["S–H 1.68 Å, order 0.44"], "forming": ["Pt–S 2.37 Å, order 0.71", "Pt–H 1.67 Å, order 0.49"], "charge_on_the_first_reactants_atoms_e": -0.04, "structure_Å": "Pt 0.00 0.00 0.00; C -1.34 -1.29 -0.50; O -2.14 -2.04 -0.76; C -0.34 1.29 -1.49; O -0.54 2.08 -2.26; Cl 1.46 1.60 0.78; Cl -2.08 0.84 1.17; S 1.03 -1.60 1.41; H 1.34 -0.99 -0.13; H 1.79 -0.68 2.03"}]}], "rates": {"°C": [100, 200, 300, 400], "log10_rate_constant_cm3_per_molecule_and_s": {"ωB97M-V": [-35.9, -31.1, -28.0, -25.8], "PW6B95-D3(BJ)": [-35.9, -31.1, -28.0, -25.7], "PBE0-D3(BJ)": [-34.4, -29.9, -27.0, -24.9], "r²SCAN-D4": [-33.4, -29.2, -26.4, -24.4], "CCSD(T)": [-34.9, -30.3, -27.3, -25.2], "range": [2.5, 1.9, 1.6, 1.4]}, "ωB97M-V_log10_chance_per_collision": [-26.5, -21.8, -18.7, -16.5], "ωB97M-V_limited_at_300_°C_by": "a saddle", "ωB97M-V_tunnelling_factor_at_the_highest_saddle": [1.6, 1.3, 1.2, 1.1]}, "doubts": ["A single product has to lose its energy in collisions, so at a reactor's low pressure the rate can be far lower, or the product may fall apart in another way."], "run_times": ["search over shapes, conformers and spins, with the learned potential OrbMol-v2, 3 runs (3 to 10 atoms): 6 to 59 s each on 4 vCPUs (AMD EPYC, Intel Xeon).", "ωB97X-D3(BJ) relaxations and vibrations, and single points in four functionals, in PySCF (7 atoms): 2,332 s on 16 vCPUs (AMD EPYC).", "ωB97X-D3(BJ) relaxations and vibrations, and single points in four functionals, in PySCF (3 atoms): 7 s on 4 vCPUs (Intel Xeon).", "ωB97X-D3(BJ) relaxations and vibrations, and single points in four functionals, in PySCF (10 atoms): 1,131 s on 8 vCPUs (AMD EPYC).", "search for a reaction's path, with the learned potential OrbMol-v2, 2 runs (10 atoms): 168 to 319 s each on 16 vCPUs (AMD EPYC).", "ωB97X-D3(BJ) saddle search and vibrations, and single points in four functionals, in PySCF (10 atoms): 2,826 s on 8 vCPUs (AMD EPYC).", "CCSD(T) in a triple-zeta basis, and MP2 in that and a quadruple-zeta one, in PySCF, 3 runs (7 to 10 atoms): 822 to 3,488 s each on 16 vCPUs (AMD EPYC).", "CCSD(T) in a triple-zeta basis, and MP2 in that and a quadruple-zeta one, in PySCF (3 atoms): 4 s on 4 vCPUs (AMD EPYC)."]}